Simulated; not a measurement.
{"series": "Pairs of Li on a site of Ga with a defect on a site of O in β-Ga2O3, at the charge +1", "what_changes": "the partner", "about": "These values are gathered from the members' own records, and the series may have further members that aren't given here. A pair of members is compared in the methods that have both. The methods disagree on it if two put it in opposite orders, each by more than any stated margin, and it's otherwise too close to tell if one is within that margin. Signs are counted likewise. A percentage is null where the mean size is within the margin. Agreement between methods doesn't show that they're right.", "quantities": [{"quantity": "the relaxation volume with the Fermi level tied to the conduction band's edge, in Å³", "methods_and_checks": ["Plane-wave PAW DFT, from supercells' stresses, with each method on its own lattice. Against measurements, and as a share of their mean size, HSE06 missed the volumes of 12 dopants in Si, Ge, GaAs and diamond by 20% on average, the pressure shifts of 16 levels in Si, Ge, GaAs and InP by 19%, and the traceless dipoles of 6 defects in Si and diamond by 26%, with every clear sign right. Most of those levels' shifts are largely the band's own. No other host was checked, and so no oxide or nitride."], "members": [{"member": "Cl on a site of O", "HSE06": 18.3, "DD-r²SCAN": 17.8, "r²SCAN": 17.7}, {"member": "F on a site of O", "HSE06": 10.6, "DD-r²SCAN": 10.1, "r²SCAN": 9.7}, {"member": "N on a site of O", "HSE06": 13.8, "DD-r²SCAN": 12.5, "r²SCAN": 12.6}, {"member": "a vacancy of O", "HSE06": 10.7, "DD-r²SCAN": 10.2, "r²SCAN": 9.8}], "agreement": {"margin": 0.7, "all methods": {"on_each_member's_sign": {"agree": 4, "disagree": 0}, "on_each_pair's_order": {"agree": 5, "disagree": 0, "too_close_to_tell": 1}}, "DD-r²SCAN against HSE06": {"on_each_member's_sign": {"agree": 4, "disagree": 0}, "on_each_pair's_order": {"agree": 5, "disagree": 0, "too_close_to_tell": 1}, "mean_difference": -0.7, "mean_absolute_difference_as_percent_of_the_mean_size": 5.2, "mean_absolute_difference_in_changes_between_members_as_percent_of_their_mean_size": 9.2}, "r²SCAN against HSE06": {"on_each_member's_sign": {"agree": 4, "disagree": 0}, "on_each_pair's_order": {"agree": 5, "disagree": 0, "too_close_to_tell": 1}, "mean_difference": -0.9, "mean_absolute_difference_as_percent_of_the_mean_size": 6.7, "mean_absolute_difference_in_changes_between_members_as_percent_of_their_mean_size": 6.9}}}]}